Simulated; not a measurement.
{"material": "Pmmn Cu₃Sn(100) on P-3m1 CaCd₂Sb₂(0001)", "family": "metals on semiconductors and insulators", "design": {"substrate": "CaCd2Sb2", "film": "Cu3Sn", "fit": 1}, "method": "One abrupt interface between two stoichiometric slabs in vacuum, at 0 K, with the film strained to the substrate. Indices are on the axes of each space group's standard setting. Each crystal was relaxed beforehand in r²SCAN+rVV10 in VASP. The learned potential PET-MAD ranked its faces and endings, and with D3 chose the arrangement, and but for magnetic metals and some other magnets set the film's thinning and inner displacements and each slab's far face, which DFT holds as they are. r²SCAN+rVV10 in our DFT code (PAW, 480 eV, dipole correction) relaxed up to 6 Å on each side of the interface, and the same atoms of each slab alone, for up to three pairs of endings. The values are those of the pair with the highest work of separation less the cost of its two cuts, which is the potential's less what the bare slabs gain in DFT. Band edges are those of the unstrained bulk crystals in HSE06, plus any spin–orbit shift from r²SCAN in VASP, lined up by the atoms' potentials in each slab's middle, and followed to the interface along any field there.", "check_against_measurements": {"summary": "The barriers were compared with published measurements on 249 pairs, whatever face was measured and with a pair's two barriers related by its measured gap, and were 0.45 eV off for electrons and 0.53 for holes (root mean square), with the largest misses on wide gaps. Their differences between two substrates under one metal beat predicting none, though for electrons only narrowly without the gaps of over 5 eV, but those between two metals on one substrate didn't: they were 0.44 eV off against 0.38, though 70% of those measured at 0.2 eV or more had the right sign. The works were compared with those of 62 pairs, mostly from liquid drops on ceramics or glass and then raised by 28% (the median by which the solid metals' calculated surface energies exceed their liquids' measured surface tensions), and were 0.76 J/m² too high on average, most of all on nitrides, SiC and diamond, and their differences were worse than predicting none (1.04 against 0.54 J/m²). The dipole is unchecked. Where two metals' barriers were calculated to differ by 0.65 eV or more, the measured difference was typically a third of that, so a ranking of metals is the calculation's, and may not hold in real contacts. The 25 electron barriers that were calculated at 0.6 eV or less, with 1.5 eV or more for holes, were 0.5 eV too low on average. About a fifth of the library was added after this comparison: most of its magnets, ordered alloys and semimetals, every crystal of over 24 atoms, and those with Pr, Nd or a noble gas. Eleven electron barriers with those metals, seven of them Cr's, were then 0.77 eV off, or 0.43 without Cr on BN, which was 2.2 eV too low. Three more were stopped unfinished.", "properties": {"electron barrier": {"bar": "missed, with an error in a change of substrate of 0.63 eV, against a bar of 0.40 and 1.31 for predicting no change", "least_change_taken_as_resolved": "0.65 eV"}, "hole barrier": {"bar": "missed, with an error in a change of substrate of 0.80 eV, against a bar of 0.40 and 1.71 for predicting no change", "least_change_taken_as_resolved": "0.8 eV"}}, "failed": {"a barrier's change between two metals on one substrate": "an error of 0.44 eV, against a bar of 0.40 and 0.38 for predicting no change", "work of separation": "an error in a change of 1.04 J/m², against a bar of 0.45 and 0.54 for predicting no change"}}, "known_limit": "Against measurements of liquid metals on crystals with a gap, this method's works of separation did worse than predicting no change. They are those of ideal, clean faces, and can be many times the measured ones, above all on diamond, SiC and nitrides.", "warnings": ["Nothing tests how far the two crystals would react in time, or whether this interface could be grown. Other faces, endings or oxygen contents can give very different values."], "caution": "Some of these results are doubtful; see the notes after them.", "substrate": {"formula": "CaCd2Sb2", "space_group": "P-3m1", "lattice_lengths_A": [4.666, 4.666, 7.579], "face": "(0001)", "cells_in_the_ending": 1, "outer_planes_before_relaxing": "Cd, Sb at 1.0 Å, Ca at 2.8 Å", "on_the_relaxed_bare_face": "each element's outermost atom lies at a depth of 0.0 Å for Cd, 0.5 Å for Sb and 2.5 Å for Ca", "hse06_gap_eV": 0.58, "r2scan_rvv10_gap_without_spin_orbit_coupling_eV": 0.54, "spin_orbit_coupling_included": true, "bare_ionisation_energy_eV": 4.0, "bare_electron_affinity_eV": 3.42}, "film": {"formula": "Cu3Sn", "space_group": "Pmmn", "lattice_lengths_A": [4.282, 5.459, 4.757], "face": "(100)", "cells_in_the_ending": 1, "outer_planes_before_relaxing": "Cu₃Sn, Cu₃Sn at 2.1 Å", "on_the_relaxed_bare_face": "each element's outermost atom lies at a depth of 0.0 Å for Sn and 0.3 Å for Cu", "note": "The lattice lengths are the unstrained crystal's, and the bare levels the strained film's.", "bare_work_function_eV": 4.71}, "fit": "3 cells of Cu₃Sn(100) on 4 of CaCd₂Sb₂(0001), with [001] along [11-20], in 75.4 Å² and 132 atoms; the film is strained by −1.3% and −1.9% in the plane and +1.9% along its normal", "values": {"electron_barrier_eV": 0.66, "hole_barrier_eV": -0.08, "work_of_separation_J_per_m2": 0.97, "shortest_distance_across_A": 2.69, "interface_dipole_eV": 0.62}, "standard_errors": {"electron_barrier_eV": 0.2, "hole_barrier_eV": 0.2, "interface_dipole_eV": 0.2}, "definitions": {"electron_barrier_eV": "The substrate's conduction edge less the Fermi level.", "hole_barrier_eV": "The Fermi level less the substrate's valence edge.", "work_of_separation_J_per_m2": "The energy to part the interface into two relaxed slabs, with the film still strained.", "shortest_distance_across_A": "The shortest distance between an atom of the substrate and one of the film.", "interface_dipole_eV": "How far joining raises the film's levels against the substrate's, from where a common vacuum level puts them.", "standard_errors": "Rough allowances for tied endings, a field in a slab, charge in r²SCAN's bands or a semimetal's gap on the k-mesh. They aren't statistical, and leave out the method's own error."}, "search": ["the learned potential PET-MAD, with D3's dispersion, relaxed 32 placings, and has a work of separation of 1.13 J/m² for this one", "CaCd₂Sb₂ ends, before relaxing and in one cell of its face, in Cd, Sb at 1.0 Å, Ca at 2.8 Å", "Cu₃Sn ends, before relaxing and in one cell of its face, in Cu₃Sn, Cu₃Sn at 2.1 Å"], "other_endings": [], "bonding": "shortest distance across 2.69 Å (Cu–Cd, the film's atom first); contacts within 1.17 times their covalent radii and 0.7 Å of both atoms' shortest: Cu–Cd 11.9 per nm² at 2.69–2.99 Å, Cu–Sb 4.0 per nm² at 2.82–2.95 Å, Sn–Cd 4.0 per nm² at 2.95–2.98 Å", "structure": {"cell_A": [[4.666, 0.0, 0.0], [0.0, 16.163, 0.0], [0.0, 0.0, 48.0]], "symbols": "Cd Sb Ca Sb Cd Cd Sb Ca Sb Cd Cd Sb Ca Sb Cd Cd Sb Ca Sb Cd Cd Sb Ca Sb Cd Cd Sb Ca Sb Cd Cd Sb Ca Sb Cd Cd Sb Ca Sb Cd Cd Sb Ca Sb Cd Cd Sb Ca Sb Cd Cd Sb Ca Sb Cd Cd Sb Ca Sb Cd Cu Cu Cu Sn Cu Cu Cu Sn Cu Cu Cu Sn Cu Cu Cu Sn Cu Cu Cu Sn Cu Cu Cu Sn Cu Cu Cu Sn Cu Cu Cu Sn Cu Cu Cu Sn Cu Cu Cu Sn Cu Cu Cu Sn Cu Cu Cu Sn Cu Cu Cu Sn Cu Cu Cu Sn Cu Cu Cu Sn Cu Cu Cu Sn Cu Cu Cu Sn Cu Cu Cu Sn", "substrate_atoms": 60, "positions_from_the_learned_potential_A": [[2.33, 1.35, 7.11], [4.66, 2.7, 7.65], [0.0, 0.0, 9.61], [2.33, 1.35, 11.38], [-0.0, 2.69, 12.4], [2.33, 1.35, 14.36], [-0.0, 2.69, 15.38], [0.0, 0.0, 17.17], [2.33, 1.35, 18.96], [-0.0, 2.69, 19.98], [2.33, 1.35, 21.94], [0.01, 2.7, 22.92], [4.65, 0.09, 24.75], [2.3, 1.43, 26.49], [4.61, 2.72, 27.58], [4.66, 5.39, 7.11], [2.33, 6.74, 7.65], [2.33, 4.04, 9.61], [-0.0, 5.39, 11.38], [2.33, 6.73, 12.4], [-0.0, 5.39, 14.36], [2.33, 6.73, 15.38], [2.33, 4.04, 17.17], [-0.0, 5.39, 18.96], [2.33, 6.73, 19.98], [-0.0, 5.39, 21.94], [2.32, 6.72, 22.88], [2.37, 4.08, 24.72], [0.08, 5.39, 26.51], [2.5, 6.85, 27.4], [2.33, 9.43, 7.11], [4.66, 10.78, 7.65], [0.0, 8.08, 9.61], [2.33, 9.43, 11.38], [-0.0, 10.78, 12.4], [2.33, 9.43, 14.36], [-0.0, 10.78, 15.38], [-0.0, 8.08, 17.17], [2.33, 9.43, 18.96], [-0.0, 10.78, 19.98], [2.33, 9.43, 21.94], [0.0, 10.79, 22.96], [4.61, 7.98, 24.61], [2.21, 9.37, 26.21], [4.49, 10.4, 27.39], [4.66, 13.47, 7.11], [2.33, 14.82, 7.65], [2.33, 12.12, 9.61], [4.67, 13.47, 11.38], [2.33, 14.82, 12.4], [4.67, 13.47, 14.36], [2.33, 14.82, 15.38], [2.33, 12.12, 17.17], [4.67, 13.47, 18.96], [2.33, 14.82, 19.98], [4.67, 13.47, 21.94], [2.33, 14.81, 23.0], [2.35, 12.15, 24.82], [0.06, 13.3, 27.23], [2.45, 14.89, 27.24], [4.61, 10.65, 40.55], [2.4, 9.28, 40.55], [2.41, 6.62, 40.55], [0.06, 7.95, 40.89], [1.66, 7.95, 38.45], [3.93, 9.24, 38.46], [3.92, 6.66, 38.46], [1.6, 10.64, 38.45], [4.58, 10.64, 36.31], [2.42, 9.29, 36.29], [2.42, 6.61, 36.29], [0.08, 7.95, 36.26], [1.75, 7.96, 34.13], [3.91, 9.33, 34.12], [3.9, 6.59, 34.13], [1.59, 10.66, 34.12], [4.64, 10.68, 31.96], [2.43, 9.31, 31.97], [2.41, 6.55, 32.02], [0.08, 7.95, 31.99], [1.73, 7.9, 29.87], [3.99, 9.25, 29.84], [3.91, 6.61, 29.82], [1.68, 10.6, 29.72], [4.61, 5.26, 40.55], [2.4, 3.89, 40.55], [2.41, 1.24, 40.55], [0.06, 2.56, 40.89], [1.66, 2.56, 38.45], [3.93, 3.85, 38.46], [3.92, 1.27, 38.46], [1.6, 5.26, 38.45], [4.58, 5.26, 36.31], [2.42, 3.9, 36.29], [2.42, 1.22, 36.29], [0.08, 2.56, 36.26], [1.76, 2.55, 34.14], [3.9, 3.94, 34.14], [3.89, 1.17, 34.14], [1.57, 5.25, 34.15], [4.63, 5.26, 31.95], [2.42, 3.92, 32.0], [2.41, 1.22, 31.95], [0.08, 2.55, 32.03], [1.65, 2.59, 29.75], [3.89, 3.88, 29.89], [3.9, 1.29, 29.81], [1.56, 5.22, 29.71], [4.61, 16.03, 40.55], [2.4, 14.67, 40.55], [2.41, 12.01, 40.55], [0.06, 13.34, 40.89], [1.66, 13.34, 38.45], [3.93, 14.63, 38.46], [3.92, 12.05, 38.46], [1.6, 16.03, 38.45], [4.58, 16.03, 36.31], [2.42, 14.68, 36.29], [2.42, 11.99, 36.29], [0.08, 13.34, 36.26], [1.71, 13.33, 34.09], [3.89, 14.66, 34.11], [3.9, 12.0, 34.1], [1.57, 16.02, 34.12], [4.57, 16.0, 31.96], [2.37, 14.68, 31.92], [2.4, 12.0, 31.91], [0.05, 13.34, 31.89], [1.6, 13.35, 29.64], [3.86, 14.67, 29.69], [3.95, 12.03, 29.64], [1.53, 16.1, 29.77]], "relaxed_positions_A": [[2.33, 1.35, 7.11], [4.66, 2.7, 7.65], [0.0, 0.0, 9.61], [2.33, 1.35, 11.38], [0.0, 2.69, 12.4], [2.33, 1.35, 14.36], [0.0, 2.69, 15.38], [0.0, 0.0, 17.17], [2.33, 1.35, 18.96], [0.0, 2.69, 19.98], [2.33, 1.35, 21.94], [0.01, 2.69, 22.92], [4.66, 0.08, 24.75], [2.33, 1.42, 26.44], [4.64, 2.69, 27.61], [4.66, 5.39, 7.11], [2.33, 6.74, 7.65], [2.33, 4.04, 9.61], [0.0, 5.39, 11.38], [2.33, 6.73, 12.4], [0.0, 5.39, 14.36], [2.33, 6.73, 15.38], [2.33, 4.04, 17.17], [0.0, 5.39, 18.96], [2.33, 6.73, 19.98], [0.0, 5.39, 21.94], [2.32, 6.72, 22.88], [2.37, 4.08, 24.72], [0.06, 5.38, 26.5], [2.47, 6.86, 27.43], [2.33, 9.43, 7.11], [4.66, 10.78, 7.65], [0.0, 8.08, 9.61], [2.33, 9.43, 11.38], [0.0, 10.78, 12.4], [2.33, 9.43, 14.36], [0.0, 10.78, 15.38], [0.0, 8.08, 17.17], [2.33, 9.43, 18.96], [0.0, 10.78, 19.98], [2.33, 9.43, 21.94], [0.0, 10.79, 22.96], [4.61, 7.98, 24.62], [2.22, 9.38, 26.19], [4.51, 10.36, 27.42], [4.66, 13.47, 7.11], [2.33, 14.82, 7.65], [2.33, 12.12, 9.61], [4.67, 13.47, 11.38], [2.33, 14.82, 12.4], [4.67, 13.47, 14.36], [2.33, 14.82, 15.38], [2.33, 12.12, 17.17], [4.67, 13.47, 18.96], [2.33, 14.82, 19.98], [4.67, 13.47, 21.94], [2.33, 14.81, 23.0], [2.34, 12.14, 24.8], [0.03, 13.29, 27.22], [2.42, 14.9, 27.25], [4.61, 10.64, 40.64], [2.4, 9.28, 40.64], [2.41, 6.62, 40.64], [0.06, 7.95, 40.98], [1.66, 7.95, 38.53], [3.93, 9.24, 38.55], [3.92, 6.66, 38.55], [1.6, 10.64, 38.53], [4.59, 10.64, 36.39], [2.42, 9.29, 36.37], [2.42, 6.6, 36.37], [0.08, 7.95, 36.34], [1.75, 7.96, 34.2], [3.9, 9.32, 34.18], [3.9, 6.59, 34.18], [1.58, 10.65, 34.19], [4.64, 10.67, 31.99], [2.43, 9.31, 32.01], [2.42, 6.56, 32.07], [0.08, 7.95, 32.01], [1.75, 7.91, 29.9], [3.99, 9.24, 29.85], [3.92, 6.6, 29.83], [1.69, 10.6, 29.75], [4.61, 5.26, 40.64], [2.4, 3.89, 40.64], [2.41, 1.24, 40.64], [0.06, 2.56, 40.98], [1.66, 2.56, 38.53], [3.93, 3.85, 38.55], [3.92, 1.27, 38.55], [1.6, 5.26, 38.53], [4.59, 5.25, 36.39], [2.42, 3.9, 36.37], [2.42, 1.22, 36.37], [0.08, 2.56, 36.34], [1.76, 2.54, 34.2], [3.9, 3.93, 34.2], [3.89, 1.17, 34.19], [1.56, 5.25, 34.21], [4.63, 5.26, 31.97], [2.43, 3.93, 32.04], [2.43, 1.22, 31.98], [0.1, 2.55, 32.08], [1.66, 2.58, 29.79], [3.9, 3.88, 29.91], [3.91, 1.29, 29.84], [1.59, 5.21, 29.73], [4.61, 16.03, 40.64], [2.4, 14.66, 40.64], [2.41, 12.01, 40.64], [0.06, 13.34, 40.98], [1.66, 13.34, 38.53], [3.93, 14.63, 38.55], [3.92, 12.04, 38.55], [1.6, 16.03, 38.53], [4.59, 16.03, 36.39], [2.42, 14.68, 36.37], [2.42, 11.99, 36.37], [0.08, 13.34, 36.34], [1.71, 13.33, 34.14], [3.9, 14.66, 34.16], [3.9, 12.0, 34.16], [1.57, 16.02, 34.18], [4.57, 16.0, 31.98], [2.38, 14.67, 31.97], [2.42, 11.99, 31.95], [0.05, 13.33, 31.92], [1.63, 13.34, 29.67], [3.86, 14.66, 29.7], [3.95, 12.03, 29.64], [1.54, 16.1, 29.8]], "largest_force_eV_per_A": 0.015}, "notes_on_the_results": {"warnings": ["The Fermi level has reached r²SCAN's own valence band, whose carriers hold it back, so the barriers are less sure. The edges are read just behind the relaxed atoms.", "A negative barrier's size isn't reliable, since the edges were corrected after the charge had settled, and the k-mesh misses the band's extremum. It means that there is little or no barrier, and that the other is about the gap."]}, "run_times": ["structure search with the learned potential PET-MAD and D3 (132 atoms): 148 s on 16 vCPUs (AMD EPYC).", "r²SCAN+rVV10 potentials and edges of a bulk crystal in our DFT code (5 atoms): 4 s on 16 vCPUs (AMD EPYC).", "HSE06 band edges of a bulk crystal in our DFT code (5 atoms): 7 s on 16 vCPUs (AMD EPYC).", "r²SCAN+rVV10 relaxation of a slab in our DFT code, 3 runs (60 to 132 atoms): 116 to 1,583 s each on 16 vCPUs (Intel Xeon).", "r²SCAN+rVV10 single point of a slab in our DFT code, 3 runs (60 to 132 atoms): 107 to 932 s each on 16 vCPUs (Intel Xeon)."]}